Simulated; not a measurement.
{"formula": "FeNi9Al2", "space_group": "P4/mmm", "property": "Bader charges", "method": {"name": "r²SCAN, with Bader's analysis of the density", "program": "our DFT code", "known_error": "In our tests on over 100 crystals, our DFT code's and VASP's mean charges of an element differed by 0.01 e in the median, and by about 0.3 e at most, in perchlorates, where our DFT code's match a calculation with all the electrons."}, "notes": ["Sites are numbered by element in the order of the structure's list, and are given only where an element's atoms differ by 0.05 e or more.", "A Bader charge is not an oxidation state: in a salt it's usually smaller, and in an alloy it also counts how the atoms share the space.", "Our own script averages the atoms' charges, and gives any maximum of the density on a bond between two like atoms of a non-metal or metalloid to those atoms.", "Electrons between the atoms, as in an electride, count as an atom's unless the density has a maximum there.", "The remaining notes are on the crystal's structure and ground state.", "r²SCAN can give a metal moments that are too large, or that the real one lacks, and can choose the wrong order."], "values": {"mean_charges_e": {"Fe": 0.53, "Ni": -0.51, "Al": 2.04}, "charges_of_unlike_sites_e": {"Ni1": -0.17, "Ni2": -0.69, "Ni3": -0.69, "Ni4": -0.42}, "mean_basin_volumes_Å3": {"Fe": 10.0, "Ni": 12.3, "Al": 5.0}}, "structure": {"cell": {"a": 3.526, "c": 10.548}, "sites": [["Fe", "1a", 0, 0, 0], ["Ni", "1c", 0.5, 0.5, 0], ["Ni", "2e", 0, 0.5, 0.5], ["Ni", "2h", 0.5, 0.5, 0.3331], ["Ni", "4i", 0, 0.5, 0.1642], ["Al", "2g", 0, 0, 0.3335]], "relaxed_in": "r²SCAN", "starting_structure": "a guess, made by putting other elements into a known structure and scaling its cell"}, "ground_state": {"method": "r²SCAN", "program": "our DFT code", "energy_above_hull_meV_per_atom": 0, "magnetic_order": "ferromagnetic"}, "run_times": {"this_property": ["Our DFT code, r²SCAN single point with Bader charges (12 atoms, 726 k-points, spin-polarised): 48 s on 16 vCPUs (AMD EPYC)."]}}